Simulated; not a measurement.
{"formula": "Sr13Al6Ge8O", "space_group": "C2/m", "property": "orbital make-up of the electronic states", "method": {"name": "r²SCAN, with Löwdin's projections of the states", "program": "our DFT code", "known_error": "In our tests on 61 crystals, our DFT code and VASP agreed within 0.05 eV on a centre and 1 point on a share nine times in ten, but another choice of orbitals often changes a share by 10 to 60% of itself, and typically moves a centre by 0.1 eV, or by 0.3 for an early metal's d and 0.7 for a metal's p."}, "notes": ["Our DFT code projects the states on free atoms' orbitals, made orthogonal by Löwdin's method, and our own script averages over energy, so counts and shares are approximate.", "A shell's centre is the mean energy of the middle 80% of its filled states, over all its element's atoms, and its marks are the means around their 10% and 90% points. Its count includes its share of the bonds, so a formally empty shell has one too.", "What a shell has below the lowest energy that is counted, as in the 2s bands of N, O and F, is left out, so its count can be short.", "Energies are from the Fermi level, and states are counted down to −12 eV, or −17 for Ge 4s. A shell may have gaps between its marks, so its centre is a mean and needn't be a level. Weight in a distant band can pull a mark far out, and the centre too.", "Densities of states are of both spins, and are converged to about 5%, except beside narrow peaks and in dips. Those at the Fermi level are averaged over about 0.1 eV, so beside a steep edge they take in its tail.", "The rest of the states lies in shells that aren't named, such as most elements' outer s, or in no orbital, as between the atoms. Most metals' empty p shells aren't projected on, so their neighbours' counts and shares take in part of that weight.", "The empty d shell of Sr is projected on for the shares, and not for the counts.", "The d shell of Sr is wide enough to take in part of the neighbours' states, so its weight at the Fermi level can be too high."], "values": {"filled_shells": {"Al 3p": {"electrons_per_atom": 2.5, "centre_eV": -2.52, "lower_mark_eV": -7.6, "upper_mark_eV": -0.5}, "Ge 4s": {"electrons_per_atom": 1.5, "centre_eV": -7.88, "lower_mark_eV": -8.9, "upper_mark_eV": -4.2}, "Ge 4p": {"electrons_per_atom": 3.9, "centre_eV": -1.49, "lower_mark_eV": -3.5, "upper_mark_eV": -0.5}, "O 2p": {"electrons_per_atom": 5.4, "centre_eV": -3.75, "lower_mark_eV": -4.1, "upper_mark_eV": -2.9}}, "states_at_the_fermi_level_per_eV_per_atom": 0.23, "mean_states_per_eV_per_atom_in_ranges_from_the_fermi_level": {"−1.5 to 0 eV": 0.65, "−0.3 to 0 eV": 0.24, "0 to 0.3 eV": 0.17, "0 to 1.5 eV": 0.34}, "shares_at_the_fermi_level_percent": {"Sr 4d": 45, "Al 3p": 27, "Ge 4p": 23, "the rest": 4}, "states_at_the_fermi_level_per_eV_per_atom_of_its_element": {"Sr 4d": 0.22, "Al 3p": 0.28, "Ge 4s": 0.003, "Ge 4p": 0.18, "O 2p": 0.019}}, "structure": {"cell": {"a": 22.933, "b": 4.846, "c": 17.627, "beta": 125.3}, "sites": [["Sr", "2a", 0, 0, 0], ["Sr", "4i", 0.3059, 0, 0.3524], ["Sr", "4i", 0.3062, 0, 0.1088], ["Sr", "4i", 0.3157, 0, 0.6096], ["Sr", "4i", 0.3476, 0, 0.8845], ["Sr", "4i", 0.4974, 0, 0.1397], ["Sr", "4i", 0.4984, 0, 0.3793], ["Al", "4i", 0.0654, 0, 0.3081], ["Al", "4i", 0.0687, 0, 0.5519], ["Al", "4i", 0.0722, 0, 0.7952], ["Ge", "4i", 0.1308, 0, 0.2328], ["Ge", "4i", 0.1332, 0, 0.9671], ["Ge", "4i", 0.14, 0, 0.4841], ["Ge", "4i", 0.1459, 0, 0.7297], ["O", "2b", 0, 0.5, 0]], "relaxed_in": "r²SCAN", "starting_structure": "a guess, made by putting other elements into another crystal's structure, and relaxing or resizing it with learned potentials"}, "ground_state": {"method": "r²SCAN", "program": "our DFT code", "energy_above_hull_meV_per_atom": 0, "magnetic_order": "none"}, "notes_on_the_results": {"notes": ["Within 1.5 eV of the Fermi level the density of states, per eV and atom and averaged over about 0.1 eV, is highest (0.99) at −0.75 eV. It stays above half of that from −1.93 to −0.38 eV, which reaches beyond those 1.5 eV. Within 1.5 eV of the Fermi level it is lowest (0.13) at +0.30 eV."]}, "run_times": {"this_property": ["Our DFT code, r²SCAN single point with density of states, 2 runs (28 atoms, 8×8×8 k-mesh, 14×14×14 k-mesh for the density of states): 15 to 19 min each on 16 vCPUs (AMD EPYC).", "Of these, the runs added for the analysis of the shells (methods run: r²SCAN) used 5.2 vCPU-hours.", "Of these, the runs added for the analysis of the Fermi level (methods run: r²SCAN) used 4.1 vCPU-hours.", "A calculation may also rest on runs that weren't added for it."]}}